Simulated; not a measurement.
{"subject": "a clean grain boundary", "material": "TiC (rock salt)", "boundary": "Σ5 (210)[001] symmetric tilt boundary", "method": "Plane-wave PAW DFT in our DFT code, at 0 K, without vibrations or spin–orbit coupling. The cell is a periodic bicrystal of 52 atoms, with two equivalent boundaries about 13 Å apart. r²SCAN relaxed its atoms (to 0.01 eV/Å, from a shaken start in place of the program's test for saddles) and its third vector, with the other two held at r²SCAN's bulk lattice. The boundary's energy is the bicrystal's excess over the perfect crystal, on the same k-points in the plane. The work of separation is the energy to part one boundary into two faces in 2 times its repeat, so it has no plastic work and no larger reconstruction. The faces are as the cut leaves them, and may keep part of the boundary. They may also be rough, or rebuild within that repeat as they relax. r²SCAN relaxed the faces on a coarser mesh, and their energy is on one as fine as the bicrystal's. Wherever its k-points in the plane aren't the bicrystal's, the work counts from a further single point of the bicrystal on them. The values in PBEsol and RPBE are single points on r²SCAN's structures, scaled evenly to each method's own bulk volume. The bicrystal's mesh has 160 k-points, a Gaussian smearing of 0.15 eV is extrapolated to none, and the smooth cutoff's middle is 450 eV in r²SCAN, 450 eV in PBEsol and 450 eV in RPBE. The search for lower electronic states was on for these energies.", "search": "Potentials only proposed the structures. 589 trials, many with annealing, varied the grains' slide and the boundary's number of atoms, in repeats of up to 2 coincidence cells, at the crystal's own composition. Most ran on the learned potential NEP89, and the learned potential PET-MAD ranked the best. The first two searches, which were independent, ended on the same energy. r²SCAN relaxed 2 candidates, and this is the lowest that ended soundly, or the simplest within 0.003 J/m² plus 0.7% of it. The cut is the weakest that the potential found in 466 trials, in the boundary's own repeat and a larger one. It tried flat and wavy cuts, and others from annealing which side each atom goes to, on a fitted count of broken bonds.", "lab_check": "Our energies of conducting compounds' boundaries have no lab check, as we found no usable measurement.", "our_tests": "These are of samples from all our crystals. Of 62 boundaries searched again, about three times as long and from other seeds, 4 fell by 3 to 5% in energy and no other by over 1%. In 30, grains 1.7 times as thick changed the energy by 1.3% on average (at most 6.5%), and the excess volume by 0.03 Å (10% of its mean). Relaxing 13 again, with no symmetry and the program's own tolerances and test for saddles, left 12 within 0.5%, while one grain of the other transformed. On six, VASP's r²SCAN was within 3% of our DFT code's in the work of separation, and in the energy within 4%, or 0.003 J/m² for a twin of 0.02.", "doubts": ["Its work of separation is an upper bound, as a larger repeat or a further search may find a weaker cut."], "geometry": {"relation": "The upper grain is the lower one turned by 180° about the boundary's normal.", "disorientation_deg": 36.9, "lower_grain's_directions": {"x": "[001]", "y": "[1-20]"}, "r²SCAN_lattice_constants_A": [4.328, 4.328, 4.328], "in_series": ["symmetric tilt about [001], at 53.1° (the tilt angle, which is 0° on (100))", "symmetric tilt about [11-2], at 101.5° (the tilt angle, which is 0° on (1-10))", "the misorientation of the (310) twin, on other planes through [001], at 45° (the plane's inclination to (310))"]}, "boundary_energy_J_m2": {"r²SCAN": 2.34, "PBEsol": 2.184, "RPBE": 2.033}, "work_of_separation_J_m2": {"r²SCAN": 3.13, "PBEsol": 3.5, "RPBE": 2.42}, "agreement": "The methods agree on the sign of the boundary's energy, and span 13% of r²SCAN's value. The methods agree on the sign of the work of separation, and span 35% of r²SCAN's value.", "r²SCAN_plain_faces": {"about": "r²SCAN relaxed the perfect crystal's slab, 14 Å thick or more and in its smallest repeat, at the flat cut on this plane that the potential found weakest. Where the grains' planes differ, it's the mean of their two slabs. The work to those faces is the work of that cleaving less the boundary's energy.", "work_of_cleaving_the_perfect_crystal_J_m2": 5.69, "work_of_separation_to_those_faces_J_m2": 3.35}, "r²SCAN_form": {"about": "A bond joins unlike atoms within 2.7 Å, so any between like atoms go uncounted. An atom is disturbed if its nearest shells, of twelve or more atoms, lie, as a root mean square, over a tenth of the shortest bond from their places in either grain. A hole's radius is the distance from its middle to the nearest nucleus. Counts are for one boundary.", "excess_volume_A3_per_A2": 0.08, "repeat_in_coincidence_cells": 1, "repeat's_area_A2": 20.9, "the_boundary's_plane_is": "no mirror or glide plane", "disturbed_atoms_per_nm2": 47.8, "net_bonds_missing_per_nm2": 0.0, "bonds_cut_in_separation_per_nm2": 33.4, "shortest_distances_A": {"bicrystal": {"C–C": 1.46, "C–Ti": 1.99, "Ti–Ti": 2.5}, "bulk": {"C–C": 3.06, "C–Ti": 2.16, "Ti–Ti": 3.06}}, "roomiest_hole's_radius_A": {"bicrystal": 1.87, "bulk": 1.87}}, "r²SCAN_sites": {"about": "The 8 most disturbed of the boundary's unlike sites, and then the bulk's.", "columns": ["element", "height_over_the_boundary_A", "in_each_repeat", "bonds", "shortest_bond_A", "mean_bond_A", "voronoi_volume_A3", "bader_charge_e"], "rows": [["Ti", 0.0, 1, 6, 2.16, 2.17, 10.9, 1.71], ["C", 0.0, 1, 6, 2.17, 2.2, 10.5, -1.71], ["Ti", 1.21, 2, 6, 1.99, 2.2, 10.5, 1.6], ["C", 0.68, 2, 6, 2.19, 2.33, 9.7, -1.26], ["Ti", 1.97, 2, 6, 2.14, 2.19, 10.4, 1.78], ["C", 1.93, 2, 6, 2.08, 2.17, 10.1, -1.87], ["C", 2.96, 2, 6, 1.99, 2.14, 9.8, -1.85], ["Ti", 3.01, 2, 6, 2.07, 2.22, 10.7, 1.75], ["Ti", "bulk", null, 6, 2.16, 2.16, 10.1, 1.79], ["C", "bulk", null, 6, 2.16, 2.16, 10.1, -1.79]]}, "r²SCAN_other_forms": [{"repeat_in_coincidence_cells": 2, "boundary_energy_J_m2": 2.435, "excess_volume_A3_per_A2": 0.4}], "r²SCAN_structure": {"about": "The relaxed bicrystal, in Cartesian Å. One boundary lies at z = 12.66, and the other at about 0.", "cell": [[4.328, 0.0, 0.0], [-2.164, 4.838, 0.0], [0.0, 0.0, 25.317]], "atoms": ["C 2.16 0.36 0.00", "Ti 0.00 0.50 0.00", "C 1.88 3.27 0.68", "Ti -0.30 3.41 1.21", "C -0.20 1.45 1.93", "Ti 1.96 1.42 1.97", "C -0.22 4.36 2.96", "Ti 1.94 4.39 3.01", "C 1.95 2.42 3.89", "Ti -0.22 2.41 3.94", "C -0.21 0.48 4.86", "Ti 1.95 0.50 4.91", "Ti 1.95 3.38 5.84", "C -0.22 3.39 5.85", "C 1.95 1.45 6.81", "Ti -0.22 1.46 6.82", "Ti -0.22 4.34 7.75", "C 1.95 4.36 7.80", "Ti 1.95 2.43 8.72", "C -0.21 2.41 8.77", "Ti 4.11 0.45 9.65", "C 1.95 0.48 9.70", "Ti -0.21 3.41 10.69", "C 1.97 3.38 10.73", "Ti 1.86 1.43 11.45", "C -0.28 1.57 11.98", "C 0.00 4.48 12.66", "Ti 2.16 4.34 12.66", "C 0.28 1.57 13.33", "Ti 2.46 1.43 13.87", "C 2.36 3.38 14.59", "Ti 0.21 3.41 14.63", "C 2.38 0.48 15.61", "Ti 0.22 0.45 15.67", "C 0.21 2.41 16.55", "Ti 2.38 2.43 16.60", "C 2.38 4.36 17.52", "Ti 0.22 4.34 17.56", "Ti 0.22 1.46 18.50", "C 2.38 1.45 18.50", "C 0.22 3.39 19.47", "Ti 2.38 3.38 19.47", "Ti 2.38 0.50 20.41", "C 0.21 0.48 20.46", "Ti 0.22 2.41 21.38", "C 2.38 2.42 21.43", "Ti -1.94 4.39 22.31", "C 0.22 4.36 22.36", "Ti 2.37 1.42 23.34", "C 0.20 1.45 23.39", "Ti 0.30 3.41 24.10", "C 2.45 3.27 24.64"]}, "notes_on_the_results": {"doubts": ["In r²SCAN and RPBE the cleaved cell is spin-polarised."]}, "run_times": ["search for the boundary's low forms, on the learned potential NEP89 (in LAMMPS) and the learned potential PET-MAD, 2 runs: 354 to 411 s each on 16 vCPUs (AMD EPYC, Intel Xeon).", "r²SCAN relaxation of the bulk, in our DFT code (2 atoms): 14 s on 16 vCPUs (AMD EPYC).", "r²SCAN relaxation of one form of the boundary, with single points of it and of the perfect crystal, in our DFT code, 2 runs (52 to 104 atoms): 224 to 453 s each on 16 vCPUs (AMD EPYC 9755, Intel Xeon).", "r²SCAN single points of the bicrystal and the perfect crystal, in our DFT code (52 atoms): 537 s on 16 vCPUs (AMD EPYC 9755).", "search for the weakest cut, on the learned potential PET-MAD, 2 runs (52 to 104 atoms): 82 to 120 s each on 16 vCPUs (AMD EPYC).", "r²SCAN relaxation and single point of the cleaved cell, in our DFT code, 2 runs (30 to 52 atoms): 699 to 801 s each on 16 vCPUs (Intel Xeon).", "search for the weakest cut, by annealing on broken bonds and then on the learned potential PET-MAD, 2 runs (52 to 104 atoms): 106 to 218 s each on 16 vCPUs (AMD EPYC).", "r²SCAN relaxation and single point of the cleaved cell, in our DFT code (104 atoms): 92 s on one H100.", "r²SCAN single point of the bicrystal, on the k-points of its wider cleaved cell, in our DFT code (52 atoms): 23 s on one H100.", "PBEsol relaxation of the bulk, in our DFT code (2 atoms): 14 s on 16 vCPUs (AMD EPYC).", "PBEsol single points of the bicrystal and the perfect crystal, in our DFT code (52 atoms): 141 s on 16 vCPUs (AMD EPYC).", "PBEsol single point of the cleaved cell, in our DFT code (104 atoms): 46 s on one H100.", "PBEsol single point of the bicrystal, on the k-points of its wider cleaved cell, in our DFT code (52 atoms): 16 s on one H100.", "RPBE relaxation of the bulk, in our DFT code (2 atoms): 12 s on 16 vCPUs (AMD EPYC).", "RPBE single points of the bicrystal and the perfect crystal, in our DFT code (52 atoms): 232 s on 16 vCPUs (Intel Xeon).", "RPBE single point of the cleaved cell, in our DFT code (104 atoms): 38 s on one H100.", "RPBE single point of the bicrystal, on the k-points of its wider cleaved cell, in our DFT code (52 atoms): 15 s on one H100.", "r²SCAN single points of the bicrystal and the perfect crystal, in our DFT code (104 atoms): 674 s on 32 vCPUs (Intel Xeon).", "search for the perfect crystal's weakest flat cut, on the learned potential PET-MAD (30 atoms): 20 s on 8 vCPUs (AMD EPYC)."]}